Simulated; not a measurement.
{"series": "Sn at the Σ9 (114)[1-10] symmetric tilt boundary of fcc metals", "what_changes": "the host", "about": "These values are gathered from the members' own records, and the series may have further members that aren't given here. A pair of members is compared in the methods that have both. The methods disagree on it if two put it in opposite orders, each by more than any stated margin, and it's otherwise too close to tell if one is within that margin. Signs are counted likewise. A percentage is null where the mean size is within the margin. Agreement between methods doesn't show that they're right.", "quantities": [{"quantity": "segregation energy, in eV: the guest's lowest form at the boundary less its lowest in the bulk, so negative where it's bound", "methods_and_checks": ["r²SCAN relaxations, from a learned potential's search, with the other methods as single points on those structures, scaled to their own lattices. They're at 0 K, with one guest in a small periodic cell. In our tests on 14 cases in metals, twice the area moved the lowest segregation energy by 0.04 eV on average (6% of the mean size, and at most 0.20 eV), and the change in the work of separation by 0.05 eV on average (5% of the mean size, and at most 0.39 eV). Harder searches on other potentials found a form over 0.05 eV lower, in the bulk or at the boundary, in none of 40 random cases, and on the faces in 1 of 40. This sort missed its lab check, of segregation energies in metals. Differences between guests' enthalpies in one metal were off by 0.43 eV, or 139% of their measured size. The median of three of our higher-energy boundaries stood for a polycrystal. Ours is the lowest site's energy at 0 K, while a measurement is made hot, and averages over many sites."], "members": [{"member": "Rh", "r²SCAN": -0.64, "PBEsol": -0.7, "RPBE": -0.6}, {"member": "Ir", "r²SCAN": -1.17, "PBEsol": -1.28, "RPBE": -1.15}], "agreement": {"margin": 0.05, "all methods": {"on_each_member's_sign": {"agree": 2, "disagree": 0}, "on_each_pair's_order": {"agree": 1, "disagree": 0}}, "PBEsol against r²SCAN": {"on_each_member's_sign": {"agree": 2, "disagree": 0}, "on_each_pair's_order": {"agree": 1, "disagree": 0}, "mean_difference": -0.085, "mean_absolute_difference_as_percent_of_the_mean_size": 9.4, "mean_absolute_difference_in_changes_between_members_as_percent_of_their_mean_size": 9.4}, "RPBE against r²SCAN": {"on_each_member's_sign": {"agree": 2, "disagree": 0}, "on_each_pair's_order": {"agree": 1, "disagree": 0}, "mean_difference": 0.03, "mean_absolute_difference_as_percent_of_the_mean_size": 3.3, "mean_absolute_difference_in_changes_between_members_as_percent_of_their_mean_size": 3.8}}}, {"quantity": "change in the ideal work of separation, in eV for each guest, when the boundary is parted into two free faces, with the guest in its lowest form on or just under either face", "methods_and_checks": ["r²SCAN relaxations, from a learned potential's search, with the other methods as single points on those structures, scaled to their own lattices. They're at 0 K, with one guest in a small periodic cell. In our tests on 14 cases in metals, twice the area moved the lowest segregation energy by 0.04 eV on average (6% of the mean size, and at most 0.20 eV), and the change in the work of separation by 0.05 eV on average (5% of the mean size, and at most 0.39 eV). Harder searches on other potentials found a form over 0.05 eV lower, in the bulk or at the boundary, in none of 40 random cases, and on the faces in 1 of 40. This sort passed its lab check, of the sign of a guest's effect on cohesion in metals. Most of those measurements are loose, and the size of the change is unchecked."], "members": [{"member": "Rh", "note": "In r²SCAN, on the faces, the cell without the guest is magnetic, which may be an artefact. So its faces are metastable, and the value of a guest that disturbs them is unsure by up to about 0.5 eV.", "r²SCAN": -1.19, "PBEsol": -1.28, "RPBE": -1.05}, {"member": "Ir", "note": "The parted cell's thin grains or its second boundary changed as it relaxed. ", "r²SCAN": -1.82, "PBEsol": -1.82, "RPBE": -1.7}], "agreement": {"margin": 0.05, "all methods": {"on_each_member's_sign": {"agree": 2, "disagree": 0}, "on_each_pair's_order": {"agree": 1, "disagree": 0}}, "PBEsol against r²SCAN": {"on_each_member's_sign": {"agree": 2, "disagree": 0}, "on_each_pair's_order": {"agree": 1, "disagree": 0}, "mean_difference": -0.045, "mean_absolute_difference_as_percent_of_the_mean_size": 3.0, "mean_absolute_difference_in_changes_between_members_as_percent_of_their_mean_size": 14.3}, "RPBE against r²SCAN": {"on_each_member's_sign": {"agree": 2, "disagree": 0}, "on_each_pair's_order": {"agree": 1, "disagree": 0}, "mean_difference": 0.13, "mean_absolute_difference_as_percent_of_the_mean_size": 8.6, "mean_absolute_difference_in_changes_between_members_as_percent_of_their_mean_size": 3.2}}}]}